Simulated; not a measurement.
{"formula": "Ir4PdIn5", "space_group": "P4/mmm", "property": "plasma frequency and Fermi velocity", "method": {"name": "r²SCAN", "program": "The DFT code and BoltzTraP2 26.3.1", "known_error": "In our tests on 28 metals, its plasma frequencies missed the measured ones by 13% in the median and were mostly too high, most of all in the magnets Fe and FeSn, at 1.7 and 2.6 times the measured."}, "notes": ["BoltzTraP2 interpolated the bands from 144 irreducible k-points. The sums over the Fermi surface are at 300 K, without spin–orbit coupling. The plasma frequency is Drude's, unscreened. All electrons are taken to have one mean free path λ, which isn't calculated. Correlations that make electrons heavier are left out."], "structure": {"cell": {"a": 3.077, "c": 17.839}, "sites": [["Pd", "1a", 0, 0, 0], ["Ir", "2g", 0, 0, 0.2011], ["Ir", "2g", 0, 0, 0.4006], ["In", "1d", 0.5, 0.5, 0.5], ["In", "2h", 0.5, 0.5, 0.1036], ["In", "2h", 0.5, 0.5, 0.3019]], "relaxed_in": "r²SCAN", "starting_structure": "a guess, made by putting other elements into a known structure and scaling its cell"}, "values": {"plasma_frequency_eV": 5.69, "rms_fermi_velocity_1e5_m_per_s": 8.17, "resistivity_times_mean_free_path_1e-16_ohm_m2": 14.5, "lowest_plasma_frequency_eV": 5.39, "highest_plasma_frequency_eV": 6.26, "resistivity_times_mean_free_path_along_best_axis_1e-16_ohm_m2": 12.9, "resistivity_times_mean_free_path_along_worst_axis_1e-16_ohm_m2": 15.5}, "ground_state": {"method": "r²SCAN", "program": "dft", "energy_above_hull_meV_per_atom": 48, "magnetic_order": "none"}, "notes_on_the_results": {"notes": ["The plasma frequency is 5.39 eV in the ab plane and 6.26 along c, with a root mean square of 5.69. On their own k-mesh, these sums have 0.31 states per eV and atom at the Fermi level.", "The resistivity times λ is 15.5 × 10⁻¹⁶ Ω m² in the ab plane and 12.9 along c, with a harmonic mean of 14.5."]}, "run_times": {"this_property": ["r²SCAN single point with band energies (10 atoms, 324 k-points, bands at 63 k-points): 17 s on 4 vCPUs (AMD EPYC).", "r²SCAN single point with band energies, 2 runs (10 atoms, 324 k-points): 11 s (bands at 144 k-points) and 18 s (bands at 320 k-points) on 16 vCPUs (AMD EPYC).", "BoltzTraP2, band interpolation and Boltzmann transport, 2 runs (10 atoms, 11 bands): 18 s (63 irreducible k-points) and 21 s (144 irreducible k-points) on 4 vCPUs (AMD EPYC).", "Together these used 11 vCPU-minutes."]}}